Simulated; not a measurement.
{"formula": "Sc6AtO12", "space_group": "R-3", "property": "a calculation that gave no result", "of": {"calculation": "magnetocrystalline anisotropy", "settings": {"functional": "r2SCAN", "self-consistent": false}}, "method": {"name": "magnetocrystalline anisotropy, for the crystal as relaxed in r²SCAN", "program": "dft"}, "notes": ["The remaining notes are on the crystal's structure and ground state.", "Nearly all the compounds of At from which the hull is built are copies of like elements' compounds, so a missing competing phase is likelier than usual.", "Spin–orbit coupling, left out unless a result names it, is strong in At. In our r²SCAN tests it raised four astatides' formation energies by 0.2 eV per At atom, lowered KAtF₄'s by as much, and narrowed the astatides' gaps by up to 0.9 eV.", "r²SCAN can choose the wrong magnetic order, or give one to a crystal that really has none."], "caution": "The crystal's structure or ground state is in some doubt; see the notes after the results.", "structure": {"cell": {"a": 9.42, "c": 8.805}, "sites": [["Sc", "18f", 0.0283, 0.2441, 0.6372], ["At", "3a", 0, 0, 0], ["O", "18f", 0.0226, 0.2139, 0.3929], ["O", "18f", 0.0215, 0.1971, 0.8774]], "relaxed_in": "r²SCAN", "starting_structure": "a guess, made by putting other elements into another crystal's structure, with its cell estimated from like compounds, by learned potentials and a fit to DFT's volumes"}, "ground_state": {"method": "r²SCAN", "program": "dft", "energy_above_hull_meV_per_atom": 16, "magnetic_order": "ferromagnetic", "kind_of_order_is_decided_in_this_method": false}, "notes_on_the_results": {"notes": ["The anisotropy is not settled, since the spins' response to spin–orbit coupling could not be solved in second variation. Self-consistent runs, which don't need that response, weren't made.", "The remaining notes are on the crystal's structure and ground state.", "The magnetic order is undecided, since a rougher run with opposed spins, which are slight within the atomic spheres, ended near or below parallel spins and wasn't followed up.", "In r²SCAN, a gap as narrow as this crystal's is often half the real one, or less."]}, "run_times": {"this_calculation": ["r²SCAN single point with force-theorem magnetic anisotropy, stopped by an error (19 atoms, 81 k-points, spin-polarised): 13 s on 16 vCPUs (AMD EPYC).", "r²SCAN single point (19 atoms, 81 k-points, spin-polarised): 38 s on 4 vCPUs (Intel Xeon).", "pymatgen, Ewald sums of magnetic dipoles: 1 s on 4 vCPUs (AMD EPYC).", "Together these used 6.1 vCPU-minutes."]}}